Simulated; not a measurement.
{"material": "Ia-3 Sc₂O₃(110) on Fm-3m RbF(100)", "family": "junctions of semiconductors and insulators", "design": {"substrate": "RbF", "film": "Sc2O3", "fit": 1}, "method": "One abrupt interface between two stoichiometric slabs in vacuum, at 0 K, with the film strained to the substrate. Indices are on the axes of each space group's standard setting. Each crystal was relaxed beforehand in r²SCAN+rVV10 in VASP. The learned potential PET-MAD ranked its faces and endings, and with D3 chose the arrangement, and but for magnetic metals and some other magnets set the film's thinning and inner displacements and each slab's far face, which DFT holds as they are. r²SCAN+rVV10 in our DFT code (PAW, 480 eV, dipole correction) relaxed up to 6 Å on each side of the interface, and the same atoms of each slab alone, for up to three pairs of endings. The values are those of the pair with the highest work of separation less the cost of its two cuts, which is the potential's less what the bare slabs gain in DFT. Band edges are those of the unstrained bulk crystals in HSE06, plus any spin–orbit shift from r²SCAN in VASP, lined up by the atoms' potentials in each slab's middle, and followed to the interface along any field there.", "check_against_measurements": {"summary": "The valence offsets were compared with published measurements on 103 pairs, whatever face was measured, and the conduction offsets on 40, many of them derived from measured gaps. They were 0.91 and 0.93 eV off (root mean square). Half of the valence offsets were within 0.38 eV, but 19 missed by over 1 eV, and the worst by 3.9 eV. Sorted afterwards, those with a face that is said to be made neutral by a partly filled plane, or with a warning of a field, did no better than predicting no change, and those with a gap of over 6 eV were about 1.2 eV off. The work and the dipole are unchecked. About a fifth of the library was added after this comparison: most of its magnets, ordered alloys and semimetals, every crystal of over 24 atoms, and those with Pr, Nd or a noble gas.", "properties": {"valence offset": {"bar": "missed, with a mean error in a change of 0.92 eV, against a bar of 0.35 and 1.76 for predicting no change", "least_change_taken_as_resolved": "0.95 eV"}, "conduction offset": {"bar": "missed, with a mean error in a change of 0.70 eV, against a bar of 0.35 and 1.42 for predicting no change", "least_change_taken_as_resolved": "0.95 eV"}}}, "known_limit": "Our DFT code often warns that a k-mesh, which is shifted off Γ, lacks the crystal's symmetry. For 107 bulk crystals with that warning, the HSE06 gaps were within 0.1 eV of VASP's. Its effect on the slabs is untested.", "warnings": ["Only those faces of Sc₂O₃ that have small cells were tried, so it may have one of lower energy.", "Nothing tests how far the two crystals would react in time, or whether this interface could be grown. Other faces, endings or oxygen contents can give very different values."], "caution": "Some of these results are doubtful; see the notes after them.", "substrate": {"formula": "RbF", "space_group": "Fm-3m", "lattice_lengths_A": [5.588, 5.588, 5.588], "face": "(100)", "cells_in_the_ending": 1, "outer_planes_before_relaxing": "RbF, RbF at 2.8 Å", "on_the_relaxed_bare_face": "each element's outermost atom lies at a depth of 0.0 Å for Rb and 0.1 Å for F", "hse06_gap_eV": 7.74, "r2scan_rvv10_gap_without_spin_orbit_coupling_eV": 6.35, "spin_orbit_coupling_included": true, "bare_ionisation_energy_eV": 7.3, "bare_electron_affinity_eV": -0.44}, "film": {"formula": "Sc2O3", "space_group": "Ia-3", "lattice_lengths_A": [9.841, 9.841, 9.841], "face": "(110)", "cells_in_the_ending": 1, "outer_planes_before_relaxing": "Sc₃O₃, ScO₃ at 0.4 Å, ScO₃ at 1.8 Å, Sc₃O₂ at 2.1 Å", "on_the_relaxed_bare_face": "each element's outermost atom lies at a depth of 0.0 Å for O and 0.2 Å for Sc", "note": "The lattice lengths are the unstrained crystal's, and the bare levels the strained film's.", "hse06_gap_eV": 5.69, "r2scan_rvv10_gap_without_spin_orbit_coupling_eV": 4.42, "spin_orbit_coupling_included": false, "bare_ionisation_energy_eV": 6.58, "bare_electron_affinity_eV": 0.89}, "fit": "2 cells of Sc₂O₃(110) on 9 of RbF(100), with [1-1-1] along [01-3], in 140.5 Å² and 366 atoms; the film is strained by +4.3% and −1.7% in the plane and −0.8% along its normal", "values": {"valence_offset_eV": 2.7, "conduction_offset_eV": 0.64, "work_of_separation_J_per_m2": 0.79, "shortest_distance_across_A": 2.08, "interface_dipole_eV": 1.97, "alignment": "staggered (type II), with the lower conduction edge in RbF and the higher valence edge in Sc₂O₃"}, "standard_errors": {"work_of_separation_J_per_m2": 0.01, "valence_offset_eV": 0.02, "conduction_offset_eV": 0.02, "interface_dipole_eV": 0.04}, "definitions": {"valence_offset_eV": "The film's valence edge less the substrate's.", "conduction_offset_eV": "The film's conduction edge less the substrate's.", "work_of_separation_J_per_m2": "The energy to part the interface into two relaxed slabs, with the film still strained.", "shortest_distance_across_A": "The shortest distance between an atom of the substrate and one of the film.", "interface_dipole_eV": "How far joining raises the film's levels against the substrate's, from where a common vacuum level puts them.", "standard_errors": "Rough allowances for tied endings, a field in a slab, charge in r²SCAN's bands or a semimetal's gap on the k-mesh. They aren't statistical, and leave out the method's own error."}, "search": ["the learned potential PET-MAD, with D3's dispersion, relaxed 32 placings of 2 pairs of endings, and has a work of separation of 0.88 J/m² for this one", "RbF ends, before relaxing and in one cell of its face, in RbF, RbF at 2.8 Å", "Sc₂O₃ ends, before relaxing and in one cell of its face, in Sc₃O₃, ScO₃ at 0.4 Å, ScO₃ at 1.8 Å, Sc₃O₂ at 2.1 Å"], "other_endings": ["in the same DFT with Sc₂O₃ ending in ScO₃, Sc₃O₂ at 0.4 Å, O at 0.6 Å, Sc₃O₃ at 2.0 Å, which ranks 0.02 J/m² behind: valence offset +2.66 eV, conduction offset +0.60 eV, dipole +2.04 eV and work of separation 0.77 J/m², with a bare ionisation energy of 6.69 eV for Sc₂O₃ and Sc–F nearest across (its joined cell's furthest atom, of F, moved 1.22 Å; less sure, for a rearranged joined cell)", "another pair of endings ties with the first, in this ranking or in the potential's alone, so its values could have come first"], "bonding": "shortest distance across 2.08 Å (Sc–F, the film's atom first); contacts within 1.17 times their covalent radii and 0.7 Å of both atoms' shortest: Sc–F 4.3 per nm² at 2.08–2.20 Å, O–Rb 8.5 per nm² at 2.55–3.23 Å, Sc–Rb 1.4 per nm² at 3.13–3.36 Å", "structure": {"cell_A": [[3.951, 7.903, 0.0], [-15.806, 3.951, 0.0], [0.0, 0.0, 51.84]], "symbols": "Rb F Rb F Rb F Rb F Rb F Rb F Rb F Rb F Rb F Rb F Rb F Rb F Rb F Rb F Rb F Rb F Rb F Rb F Rb F Rb F Rb F Rb F Rb F Rb F Rb F Rb F Rb F Rb F Rb F Rb F Rb F Rb F Rb F Rb F Rb F Rb F Rb F Rb F Rb F Rb F Rb F Rb F Rb F Rb F Rb F Rb F Rb F Rb F Rb F Rb F Rb F Rb F Rb F Rb F Rb F Rb F Rb F Rb F Rb F Rb F Rb F Rb F Rb F O Sc O O Sc Sc O Sc O O Sc O O O Sc Sc O O O Sc O Sc O O Sc Sc O Sc O O Sc O O O Sc Sc O O O Sc O Sc O O Sc Sc O Sc O O Sc O O O Sc Sc O O O Sc O Sc O O Sc Sc O Sc O O Sc O O O Sc Sc O O O Sc O Sc O O Sc Sc O Sc O O Sc O O O Sc Sc O O O Sc O Sc O O Sc Sc O Sc O O Sc O O O Sc Sc O O O Sc O Sc O O Sc Sc O Sc O O Sc O O O Sc Sc O O O Sc O Sc O O Sc Sc O Sc O O Sc O O O Sc Sc O O O Sc O Sc O O Sc Sc O Sc O O Sc O O O Sc Sc O O O Sc O Sc O O Sc Sc O Sc O O Sc O O O Sc Sc O O O Sc O Sc O O Sc Sc O Sc O O Sc O O O Sc Sc O O O Sc O Sc O O Sc Sc O Sc O O Sc O O O Sc Sc O O O Sc", "substrate_atoms": 126, "positions_from_the_learned_potential_A": [[-7.9, 7.9, 6.62], [-9.88, 5.93, 6.67], [-9.87, 5.94, 9.43], [-11.85, 7.91, 9.4], [-11.85, 3.95, 12.22], [-9.88, 5.93, 12.22], [-9.88, 5.93, 15.02], [-7.9, 3.95, 15.02], [-11.85, 3.95, 17.81], [-9.88, 5.93, 17.81], [-9.78, 5.98, 20.73], [-11.87, 4.12, 20.69], [-11.55, 4.44, 23.81], [-9.29, 6.56, 23.96], [-11.85, 3.95, 6.62], [-9.88, 9.88, 6.67], [-9.87, 9.89, 9.43], [0.0, 0.0, 9.4], [-11.85, 7.9, 12.22], [-9.88, 9.88, 12.22], [-9.88, 9.88, 15.02], [-7.9, 7.9, 15.02], [-11.85, 7.9, 17.81], [-9.88, 9.88, 17.81], [-9.75, 9.95, 20.71], [-11.8, 7.98, 20.87], [-11.62, 8.26, 23.8], [-9.5, 10.31, 24.08], [-3.95, 7.9, 6.62], [-5.93, 5.93, 6.67], [-5.92, 5.94, 9.43], [-7.9, 7.91, 9.4], [-7.9, 3.95, 12.22], [-5.93, 5.93, 12.22], [-5.93, 5.93, 15.02], [-3.95, 3.95, 15.02], [-7.9, 3.95, 17.81], [-5.93, 5.93, 17.81], [-5.99, 5.92, 20.46], [-7.89, 3.98, 20.57], [-7.69, 3.94, 23.39], [-5.84, 5.73, 23.03], [-7.9, 3.95, 6.62], [-5.93, 9.88, 6.67], [-5.92, 9.89, 9.43], [-11.85, 3.96, 9.4], [-7.9, 7.9, 12.22], [-5.93, 9.88, 12.22], [-5.93, 9.88, 15.02], [-3.95, 7.9, 15.02], [-7.9, 7.9, 17.81], [-5.93, 9.88, 17.81], [-5.91, 9.94, 20.5], [-7.89, 7.99, 20.73], [-7.26, 8.35, 23.76], [-9.89, 2.55, 23.02], [0.0, 7.9, 6.62], [-1.98, 5.93, 6.67], [-1.97, 5.94, 9.43], [-3.95, 7.91, 9.4], [-3.95, 3.95, 12.22], [-1.98, 5.93, 12.22], [-1.98, 5.93, 15.02], [-0.0, 3.95, 15.02], [-3.95, 3.95, 17.81], [-1.98, 5.93, 17.81], [-2.06, 5.82, 20.49], [-3.88, 3.81, 20.59], [-4.37, 3.38, 23.26], [-2.55, 5.11, 24.27], [-3.95, 3.95, 6.62], [-5.93, 1.98, 6.67], [-5.92, 1.98, 9.43], [-7.9, 3.96, 9.4], [-3.95, 7.9, 12.22], [-5.93, 1.98, 12.22], [-5.93, 1.98, 15.02], [-0.0, 7.9, 15.02], [-3.95, 7.9, 17.81], [-5.93, 1.98, 17.81], [-6.02, 1.91, 20.46], [-3.94, 7.78, 20.54], [-4.11, 7.6, 23.25], [-2.28, 9.45, 23.05], [-11.85, 7.9, 6.62], [-13.83, 5.93, 6.67], [-13.82, 5.94, 9.43], [0.0, 3.96, 9.4], [0.0, 0.0, 12.22], [-13.83, 5.93, 12.22], [-13.83, 5.93, 15.02], [-11.85, 3.95, 15.02], [0.0, 0.0, 17.81], [-13.83, 5.93, 17.81], [-13.78, 5.99, 20.68], [-15.79, 3.96, 20.88], [-0.02, 0.01, 23.73], [-13.54, 6.37, 24.1], [0.0, 0.0, 6.62], [1.98, 5.93, 6.67], [1.99, 5.94, 9.43], [0.0, 7.91, 9.4], [-0.0, 3.95, 12.22], [1.98, 5.93, 12.22], [1.98, 5.93, 15.02], [-11.85, 7.9, 15.02], [-0.0, 3.95, 17.81], [1.98, 5.93, 17.81], [1.97, 5.87, 20.72], [-0.07, 3.89, 20.7], [-0.33, 3.61, 23.47], [1.43, 5.76, 23.94], [0.0, 3.95, 6.62], [-1.98, 1.98, 6.67], [-1.97, 1.98, 9.43], [-3.95, 3.96, 9.4], [-0.0, 7.9, 12.22], [-1.98, 1.98, 12.22], [-1.98, 1.98, 15.02], [-11.85, 11.85, 15.02], [-0.0, 7.9, 17.81], [-1.98, 1.98, 17.81], [-2.04, 1.81, 20.56], [-0.05, 7.75, 20.72], [-0.64, 7.42, 23.5], [-2.39, 1.4, 23.97], [-7.02, 4.19, 45.22], [-6.43, 9.13, 44.95], [-7.56, 7.42, 45.13], [-1.97, 8.77, 45.02], [-10.97, 5.02, 44.79], [-6.07, 5.95, 44.79], [-9.87, 3.26, 44.95], [-5.61, 2.85, 44.64], [-4.47, 4.69, 44.66], [-4.95, 7.91, 44.65], [-8.32, 3.99, 43.65], [-2.44, 6.48, 43.45], [-7.51, 9.35, 43.32], [-9.71, 5.58, 43.37], [-8.39, 7.34, 43.25], [-3.43, 8.35, 43.36], [-4.18, 2.52, 43.1], [-7.01, 5.74, 43.02], [-6.95, 2.53, 43.11], [-3.35, 4.54, 43.02], [-4.95, 8.08, 41.86], [-10.94, 4.73, 41.73], [-9.32, 3.36, 41.8], [-4.85, 4.62, 41.56], [-6.5, 9.48, 41.48], [-5.52, 2.54, 41.5], [-2.25, 8.39, 41.49], [-6.04, 6.29, 41.25], [-7.65, 7.67, 41.24], [-12.01, 3.01, 41.19], [-3.81, 8.46, 40.06], [-4.1, 2.58, 39.98], [-10.0, 5.28, 39.99], [-6.86, 2.59, 39.9], [-8.58, 3.72, 39.82], [-3.64, 4.68, 39.8], [-7.25, 5.42, 39.73], [-5.52, 9.6, 39.65], [-4.65, 6.54, 39.63], [-8.7, 6.98, 39.57], [-2.12, 5.13, 38.4], [-5.48, 2.32, 38.33], [-2.69, 8.3, 38.33], [-7.26, 7.74, 38.18], [-6.01, 6.01, 38.09], [-10.95, 5.02, 38.09], [-4.76, 4.29, 37.99], [-6.53, 9.71, 37.85], [-9.33, 3.72, 37.85], [-9.89, 6.89, 37.77], [-3.32, 5.05, 36.6], [-7.37, 5.49, 36.54], [-6.49, 2.43, 36.52], [-4.76, 6.6, 36.44], [-3.44, 8.31, 36.35], [-8.38, 7.35, 36.37], [-5.16, 9.44, 36.27], [-2.01, 6.74, 36.19], [-7.91, 9.45, 36.19], [-8.21, 3.56, 36.11], [-3.97, 1.15, 34.96], [-5.99, 5.74, 34.89], [-4.37, 4.36, 34.9], [-9.77, 3.63, 34.69], [-5.51, 2.55, 34.63], [-6.5, 9.47, 34.63], [-7.19, 7.41, 34.58], [-1.09, 7.27, 34.38], [-2.71, 8.65, 34.37], [-7.06, 3.96, 34.31], [-8.75, 7.47, 33.15], [-5.09, 9.49, 33.07], [-5.06, 6.27, 33.08], [-7.84, 9.5, 33.0], [-3.64, 4.7, 32.92], [-8.58, 3.69, 32.9], [-2.31, 6.41, 32.83], [-4.53, 2.68, 32.75], [-9.59, 5.55, 32.72], [-3.76, 7.96, 32.66], [-7.06, 4.14, 31.5], [-6.47, 9.23, 31.42], [-7.63, 7.31, 31.42], [-2.32, 8.72, 31.28], [-10.95, 5.02, 31.18], [-6.01, 6.01, 31.18], [-9.7, 3.3, 31.09], [-5.55, 2.79, 30.94], [-4.39, 4.71, 30.94], [-4.95, 7.88, 30.87], [-8.24, 4.06, 29.74], [-2.42, 6.48, 29.66], [-7.53, 9.32, 29.64], [-9.72, 5.61, 29.53], [-8.39, 7.3, 29.47], [-3.41, 8.36, 29.51], [-4.16, 2.54, 29.35], [-6.95, 5.74, 29.29], [-6.9, 2.57, 29.29], [-3.27, 4.56, 29.24], [-4.99, 8.08, 28.14], [-11.03, 4.7, 28.03], [-9.42, 3.28, 28.19], [-4.81, 4.64, 27.79], [-6.59, 9.39, 27.74], [-5.49, 2.57, 27.58], [-2.25, 8.4, 27.74], [-6.09, 6.21, 27.39], [-7.7, 7.62, 27.45], [-8.11, 10.8, 27.35], [-3.92, 8.49, 26.49], [-3.98, 2.75, 26.07], [-10.12, 5.05, 26.21], [-6.97, 2.48, 26.22], [-8.63, 3.56, 26.39], [-3.55, 4.81, 26.12], [-7.45, 5.31, 26.17], [-5.58, 9.61, 25.95], [-4.47, 6.61, 25.9], [-9.0, 6.65, 26.01], [2.86, 6.17, 45.22], [-0.5, 3.2, 44.95], [-1.63, 1.5, 45.13], [-11.85, 6.79, 45.02], [-1.09, 7.0, 44.79], [3.8, 7.93, 44.79], [0.0, 5.24, 44.95], [-11.54, 8.78, 44.64], [-10.4, 10.61, 44.66], [0.98, 1.98, 44.65], [1.56, 5.97, 43.65], [-12.32, 4.5, 43.45], [-1.58, 3.42, 43.32], [0.17, 7.55, 43.37], [-2.47, 1.41, 43.25], [-13.31, 6.38, 43.36], [-10.1, 8.45, 43.1], [2.87, 7.71, 43.02], [-12.88, 8.46, 43.11], [-9.27, 10.47, 43.02], [0.98, 2.15, 41.86], [-1.07, 6.71, 41.73], [0.56, 5.34, 41.8], [-10.78, 10.55, 41.56], [-0.58, 3.55, 41.48], [-11.45, 8.47, 41.5], [-12.13, 6.42, 41.49], [-0.11, 0.37, 41.25], [-1.72, 1.75, 41.24], [-2.14, 4.98, 41.19], [-13.69, 6.49, 40.06], [-10.03, 8.5, 39.98], [-0.13, 7.26, 39.99], [-12.78, 8.51, 39.9], [1.3, 5.69, 39.82], [-9.57, 10.61, 39.8], [2.63, 7.4, 39.73], [0.4, 3.67, 39.65], [-14.53, 4.56, 39.63], [-2.77, 1.05, 39.57], [-12.0, 3.15, 38.4], [-11.41, 8.24, 38.33], [-12.57, 6.33, 38.33], [-1.33, 1.81, 38.18], [-0.08, 0.08, 38.09], [-1.07, 7.0, 38.09], [-10.69, 10.22, 37.99], [-0.61, 3.78, 37.85], [0.55, 5.7, 37.85], [-0.01, 8.87, 37.77], [-9.25, 10.98, 36.6], [2.51, 7.46, 36.54], [-12.42, 8.35, 36.52], [-14.64, 4.63, 36.44], [-13.32, 6.33, 36.35], [-2.45, 1.42, 36.37], [0.77, 3.51, 36.27], [-11.89, 4.76, 36.19], [-1.99, 3.52, 36.19], [1.67, 5.54, 36.11], [-9.89, 7.08, 34.96], [-11.91, 11.67, 34.89], [-10.3, 10.29, 34.9], [0.11, 5.6, 34.69], [-11.44, 8.48, 34.63], [-0.57, 3.54, 34.63], [-1.26, 1.48, 34.58], [-10.97, 5.29, 34.38], [-12.59, 6.67, 34.37], [2.82, 5.93, 34.31], [-2.82, 1.55, 33.15], [0.83, 3.56, 33.07], [-14.94, 4.3, 33.08], [-1.92, 3.57, 33.0], [-9.56, 10.63, 32.92], [1.3, 5.67, 32.9], [-12.19, 4.43, 32.83], [-10.46, 8.61, 32.75], [0.29, 7.52, 32.72], [-13.64, 5.99, 32.66], [2.81, 6.12, 31.5], [-0.54, 3.3, 31.42], [-1.7, 1.39, 31.42], [-12.19, 6.75, 31.28], [-1.07, 7.0, 31.18], [-0.08, 0.08, 31.18], [0.18, 5.28, 31.09], [-11.47, 8.72, 30.94], [-10.31, 10.64, 30.94], [0.98, 1.96, 30.87], [1.64, 6.06, 29.71], [-12.34, 4.46, 29.66], [-1.58, 3.45, 29.65], [0.18, 7.63, 29.58], [-2.45, 1.43, 29.48], [-13.33, 6.38, 29.47], [-10.1, 8.42, 29.41], [2.94, 7.74, 29.31], [-12.86, 8.45, 29.32], [-9.24, 10.42, 29.26], [0.96, 2.2, 28.07], [-1.0, 6.8, 27.99], [0.57, 5.4, 28.05], [-10.81, 10.46, 27.85], [-0.53, 3.6, 27.74], [-11.5, 8.39, 27.68], [-12.14, 6.36, 27.69], [-0.08, 0.34, 27.48], [-1.7, 1.79, 27.52], [-2.08, 5.02, 27.4], [-13.81, 6.52, 26.25], [-10.03, 8.41, 26.18], [-0.06, 7.39, 26.23], [-12.89, 8.44, 26.24], [1.37, 5.72, 26.09], [-9.67, 10.49, 26.17], [2.62, 7.43, 26.11], [0.36, 3.75, 25.94], [-14.33, 4.48, 26.0], [-2.79, 1.05, 25.99]], "relaxed_positions_A": [[-7.9, 7.9, 6.62], [-9.88, 5.93, 6.67], [-9.87, 5.94, 9.43], [-11.85, 7.91, 9.4], [-11.85, 3.95, 12.22], [-9.88, 5.93, 12.22], [-9.88, 5.93, 15.02], [-7.9, 3.95, 15.02], [-11.85, 3.95, 17.81], [-9.88, 5.93, 17.81], [-9.79, 5.98, 20.8], [-11.87, 4.12, 20.62], [-11.56, 4.44, 23.89], [-9.27, 6.56, 23.94], [-11.85, 3.95, 6.62], [-9.88, 9.88, 6.67], [-9.87, 9.89, 9.43], [0.0, 0.0, 9.4], [-11.85, 7.9, 12.22], [-9.88, 9.88, 12.22], [-9.88, 9.88, 15.02], [-7.9, 7.9, 15.02], [-11.85, 7.9, 17.81], [-9.88, 9.88, 17.81], [-9.75, 9.95, 20.77], [-11.8, 7.98, 20.79], [-11.61, 8.27, 23.82], [-9.51, 10.31, 24.05], [-3.95, 7.9, 6.62], [-5.93, 5.93, 6.67], [-5.92, 5.94, 9.43], [-7.9, 7.91, 9.4], [-7.9, 3.95, 12.22], [-5.93, 5.93, 12.22], [-5.93, 5.93, 15.02], [-3.95, 3.95, 15.02], [-7.9, 3.95, 17.81], [-5.93, 5.93, 17.81], [-6.0, 5.93, 20.47], [-7.89, 3.98, 20.53], [-7.69, 3.93, 23.42], [-5.85, 5.72, 23.0], [-7.9, 3.95, 6.62], [-5.93, 9.88, 6.67], [-5.92, 9.89, 9.43], [-11.85, 3.96, 9.4], [-7.9, 7.9, 12.22], [-5.93, 9.88, 12.22], [-5.93, 9.88, 15.02], [-3.95, 7.9, 15.02], [-7.9, 7.9, 17.81], [-5.93, 9.88, 17.81], [-5.92, 9.94, 20.51], [-7.9, 7.98, 20.63], [-7.26, 8.41, 23.86], [-9.9, 2.57, 23.0], [0.0, 7.9, 6.62], [-1.98, 5.93, 6.67], [-1.97, 5.94, 9.43], [-3.95, 7.91, 9.4], [-3.95, 3.95, 12.22], [-1.98, 5.93, 12.22], [-1.98, 5.93, 15.02], [0.0, 3.95, 15.02], [-3.95, 3.95, 17.81], [-1.98, 5.93, 17.81], [-2.06, 5.82, 20.53], [-3.89, 3.8, 20.55], [-4.38, 3.37, 23.28], [-2.57, 5.13, 24.24], [-3.95, 3.95, 6.62], [-5.93, 1.98, 6.67], [-5.92, 1.98, 9.43], [-7.9, 3.96, 9.4], [-3.95, 7.9, 12.22], [-5.93, 1.98, 12.22], [-5.93, 1.98, 15.02], [0.0, 7.9, 15.02], [-3.95, 7.9, 17.81], [-5.93, 1.98, 17.81], [-6.02, 1.91, 20.47], [-3.94, 7.78, 20.51], [-4.13, 7.6, 23.26], [-2.29, 9.45, 23.03], [-11.85, 7.9, 6.62], [-13.83, 5.93, 6.67], [-13.82, 5.94, 9.43], [0.0, 3.96, 9.4], [0.0, 0.0, 12.22], [-13.83, 5.93, 12.22], [-13.83, 5.93, 15.02], [-11.85, 3.95, 15.02], [0.0, 0.0, 17.81], [-13.83, 5.93, 17.81], [-13.77, 5.99, 20.74], [-15.79, 3.95, 20.81], [-0.01, 0.02, 23.73], [-13.54, 6.37, 24.07], [0.0, 0.0, 6.62], [1.98, 5.93, 6.67], [1.99, 5.94, 9.43], [0.0, 7.91, 9.4], [0.0, 3.95, 12.22], [1.98, 5.93, 12.22], [1.98, 5.93, 15.02], [-11.85, 7.9, 15.02], [0.0, 3.95, 17.81], [1.98, 5.93, 17.81], [1.96, 5.87, 20.8], [-0.07, 3.88, 20.66], [-0.35, 3.62, 23.48], [1.43, 5.76, 23.9], [0.0, 3.95, 6.62], [-1.98, 1.98, 6.67], [-1.97, 1.98, 9.43], [-3.95, 3.96, 9.4], [0.0, 7.9, 12.22], [-1.98, 1.98, 12.22], [-1.98, 1.98, 15.02], [-11.85, 11.85, 15.02], [0.0, 7.9, 17.81], [-1.98, 1.98, 17.81], [-2.04, 1.81, 20.61], [-0.05, 7.75, 20.66], [-0.66, 7.41, 23.52], [-2.39, 1.4, 23.94], [-7.01, 4.2, 45.21], [-6.43, 9.13, 44.95], [-7.56, 7.43, 45.13], [-1.97, 8.77, 45.01], [-10.97, 5.02, 44.79], [-6.07, 5.96, 44.79], [-9.87, 3.26, 44.94], [-5.61, 2.85, 44.63], [-4.47, 4.69, 44.65], [-4.95, 7.91, 44.65], [-8.32, 3.99, 43.64], [-2.44, 6.48, 43.45], [-7.51, 9.35, 43.32], [-9.71, 5.58, 43.36], [-8.39, 7.34, 43.24], [-3.43, 8.35, 43.35], [-4.17, 2.52, 43.09], [-7.01, 5.74, 43.02], [-6.95, 2.53, 43.11], [-3.35, 4.54, 43.01], [-4.95, 8.08, 41.86], [-10.94, 4.73, 41.73], [-9.32, 3.36, 41.8], [-4.85, 4.62, 41.56], [-6.5, 9.48, 41.48], [-5.52, 2.54, 41.5], [-2.25, 8.4, 41.49], [-6.03, 6.3, 41.25], [-7.64, 7.68, 41.23], [-12.01, 3.01, 41.19], [-3.81, 8.46, 40.05], [-4.1, 2.58, 39.97], [-10.0, 5.29, 39.98], [-6.85, 2.59, 39.9], [-8.57, 3.72, 39.82], [-3.64, 4.68, 39.8], [-7.25, 5.42, 39.72], [-5.52, 9.6, 39.65], [-4.65, 6.54, 39.62], [-8.7, 6.98, 39.56], [-2.12, 5.13, 38.4], [-5.48, 2.32, 38.32], [-2.69, 8.3, 38.32], [-7.25, 7.74, 38.18], [-6.01, 6.01, 38.08], [-10.95, 5.03, 38.08], [-4.76, 4.29, 37.99], [-6.53, 9.71, 37.84], [-9.32, 3.72, 37.84], [-9.89, 6.9, 37.77], [-3.32, 5.05, 36.6], [-7.37, 5.49, 36.54], [-6.49, 2.43, 36.51], [-4.76, 6.61, 36.44], [-3.44, 8.31, 36.35], [-8.37, 7.35, 36.36], [-5.16, 9.44, 36.27], [-2.01, 6.74, 36.18], [-7.91, 9.45, 36.19], [-8.2, 3.56, 36.11], [-3.96, 1.15, 34.95], [-5.98, 5.75, 34.88], [-4.37, 4.37, 34.89], [-9.76, 3.63, 34.69], [-5.51, 2.56, 34.63], [-6.5, 9.47, 34.63], [-7.19, 7.41, 34.57], [-1.09, 7.27, 34.37], [-2.71, 8.65, 34.36], [-7.06, 3.96, 34.31], [-8.75, 7.48, 33.15], [-5.09, 9.49, 33.07], [-5.06, 6.27, 33.08], [-7.84, 9.5, 32.99], [-3.63, 4.71, 32.91], [-8.58, 3.69, 32.89], [-2.31, 6.41, 32.82], [-4.53, 2.68, 32.74], [-9.58, 5.55, 32.72], [-3.76, 7.97, 32.66], [-7.06, 4.14, 31.49], [-6.47, 9.23, 31.42], [-7.63, 7.32, 31.42], [-2.31, 8.72, 31.27], [-10.95, 5.03, 31.18], [-6.01, 6.01, 31.18], [-9.7, 3.3, 31.08], [-5.54, 2.8, 30.94], [-4.38, 4.71, 30.94], [-4.95, 7.88, 30.86], [-8.24, 4.06, 29.74], [-2.41, 6.49, 29.65], [-7.53, 9.32, 29.63], [-9.72, 5.61, 29.51], [-8.39, 7.3, 29.46], [-3.41, 8.36, 29.51], [-4.16, 2.54, 29.34], [-6.94, 5.75, 29.28], [-6.9, 2.57, 29.27], [-3.27, 4.56, 29.24], [-4.99, 8.09, 28.13], [-11.03, 4.69, 28.03], [-9.41, 3.27, 28.18], [-4.81, 4.64, 27.77], [-6.58, 9.39, 27.74], [-5.49, 2.57, 27.58], [-2.24, 8.41, 27.73], [-6.08, 6.22, 27.39], [-7.69, 7.62, 27.44], [-8.1, 10.8, 27.34], [-3.91, 8.49, 26.49], [-3.98, 2.76, 26.05], [-10.11, 5.05, 26.21], [-6.97, 2.48, 26.21], [-8.63, 3.56, 26.38], [-3.55, 4.81, 26.12], [-7.44, 5.31, 26.15], [-5.58, 9.62, 25.94], [-4.46, 6.62, 25.9], [-8.98, 6.65, 26.0], [2.86, 6.17, 45.21], [-0.5, 3.2, 44.95], [-1.63, 1.5, 45.13], [-11.85, 6.79, 45.01], [-1.09, 7.0, 44.79], [3.81, 7.93, 44.79], [0.01, 5.24, 44.94], [-11.53, 8.78, 44.63], [-10.4, 10.62, 44.65], [0.98, 1.98, 44.65], [1.56, 5.97, 43.64], [-12.31, 4.51, 43.45], [-1.58, 3.42, 43.32], [0.17, 7.55, 43.36], [-2.46, 1.41, 43.24], [-13.31, 6.38, 43.35], [-10.1, 8.45, 43.09], [2.87, 7.71, 43.02], [-12.87, 8.46, 43.11], [-9.27, 10.47, 43.01], [0.98, 2.16, 41.86], [-1.06, 6.71, 41.73], [0.56, 5.34, 41.8], [-10.78, 10.55, 41.56], [-0.58, 3.55, 41.48], [-11.45, 8.47, 41.5], [-12.13, 6.42, 41.49], [-0.11, 0.37, 41.25], [-1.72, 1.75, 41.23], [-2.13, 4.98, 41.19], [-13.69, 6.49, 40.05], [-10.03, 8.5, 39.97], [-0.12, 7.26, 39.98], [-12.78, 8.51, 39.9], [1.3, 5.69, 39.82], [-9.56, 10.61, 39.8], [2.63, 7.4, 39.72], [0.41, 3.67, 39.65], [-14.52, 4.56, 39.62], [-2.77, 1.05, 39.56], [-12.0, 3.15, 38.4], [-11.41, 8.24, 38.32], [-12.57, 6.33, 38.32], [-1.33, 1.81, 38.18], [-0.08, 0.09, 38.08], [-1.07, 7.0, 38.08], [-10.69, 10.22, 37.99], [-0.6, 3.78, 37.84], [0.55, 5.7, 37.84], [-0.01, 8.87, 37.77], [-9.25, 10.98, 36.6], [2.51, 7.47, 36.54], [-12.42, 8.36, 36.51], [-14.64, 4.63, 36.44], [-13.31, 6.34, 36.35], [-2.45, 1.42, 36.36], [0.77, 3.51, 36.27], [-11.89, 4.76, 36.18], [-1.98, 3.52, 36.19], [1.67, 5.54, 36.11], [-9.89, 7.08, 34.95], [-11.91, 11.67, 34.88], [-10.29, 10.29, 34.89], [0.11, 5.61, 34.69], [-11.44, 8.48, 34.63], [-0.57, 3.54, 34.63], [-1.26, 1.48, 34.57], [-10.97, 5.29, 34.37], [-12.58, 6.67, 34.36], [2.82, 5.94, 34.31], [-2.82, 1.55, 33.15], [0.84, 3.57, 33.07], [-14.94, 4.3, 33.08], [-1.91, 3.58, 32.99], [-9.56, 10.63, 32.91], [1.3, 5.67, 32.89], [-12.19, 4.43, 32.82], [-10.46, 8.61, 32.74], [0.29, 7.52, 32.72], [-13.63, 5.99, 32.66], [2.82, 6.12, 31.49], [-0.54, 3.3, 31.42], [-1.7, 1.39, 31.42], [-12.19, 6.75, 31.27], [-1.07, 7.0, 31.18], [-0.08, 0.09, 31.18], [0.18, 5.28, 31.08], [-11.47, 8.72, 30.94], [-10.31, 10.64, 30.94], [0.98, 1.96, 30.86], [1.64, 6.06, 29.71], [-12.34, 4.46, 29.65], [-1.57, 3.45, 29.64], [0.18, 7.63, 29.56], [-2.44, 1.43, 29.47], [-13.32, 6.37, 29.47], [-10.1, 8.42, 29.39], [2.95, 7.74, 29.3], [-12.86, 8.45, 29.31], [-9.24, 10.42, 29.25], [0.97, 2.2, 28.06], [-1.0, 6.8, 27.99], [0.58, 5.41, 28.03], [-10.81, 10.46, 27.83], [-0.53, 3.61, 27.74], [-11.5, 8.39, 27.68], [-12.14, 6.36, 27.68], [-0.08, 0.34, 27.47], [-1.7, 1.79, 27.5], [-2.08, 5.02, 27.39], [-13.81, 6.52, 26.25], [-10.03, 8.41, 26.17], [-0.05, 7.39, 26.21], [-12.89, 8.44, 26.23], [1.37, 5.72, 26.08], [-9.67, 10.49, 26.17], [2.62, 7.44, 26.08], [0.36, 3.76, 25.92], [-14.33, 4.48, 25.97], [-2.78, 1.05, 25.97]], "largest_force_eV_per_A": 0.048}, "notes_on_the_results": {"warnings": ["The joined cell has rearranged, moving an atom of F in RbF by 1.3 Å, and another search could end elsewhere."]}, "run_times": ["structure search with the learned potential PET-MAD and D3 (366 atoms): 1,311 s on 16 vCPUs (AMD EPYC).", "r²SCAN+rVV10 potentials and edges of a bulk crystal in our DFT code, 2 runs (2 to 40 atoms): 7 to 10 s each on 16 vCPUs (AMD EPYC, Intel Xeon).", "HSE06 band edges of a bulk crystal in our DFT code (2 atoms): 4 s on 16 vCPUs (AMD EPYC).", "HSE06 band edges of a bulk crystal in our DFT code (40 atoms): 41 s on 60 vCPUs (AMD EPYC).", "r²SCAN+rVV10 relaxation of a slab in our DFT code, 5 runs (126 to 366 atoms): 85 to 1,793 s each on 16 vCPUs (AMD EPYC).", "r²SCAN+rVV10 single point of a slab in our DFT code, 2 runs (366 atoms): 498 to 510 s each on 60 vCPUs (AMD EPYC).", "r²SCAN+rVV10 single point of a slab in our DFT code, 3 runs (126 to 240 atoms): 76 to 344 s each on 16 vCPUs (AMD EPYC, Intel Xeon)."]}